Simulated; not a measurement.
{"formula": "FrGdZnTe3", "space_group": "Cmcm", "property": "Bader charges", "method": {"name": "r²SCAN+rVV10, with Bader's analysis of the density", "program": "our DFT code", "known_error": "In our tests on over 100 crystals, our DFT code's and VASP's mean charges of an element differed by 0.01 e in the median, and by about 0.3 e at most, in perchlorates, where our DFT code's match a calculation with all the electrons."}, "notes": ["Sites are numbered by element in the order of the structure's list, and are given only where an element's atoms differ by 0.05 e or more.", "A Bader charge is not an oxidation state: in a salt it's usually smaller, and in an alloy it also counts how the atoms share the space.", "Our own script averages the atoms' charges, and gives any maximum of the density on a bond between two like atoms of a non-metal or metalloid to those atoms.", "The values leave out spin–orbit coupling.", "The remaining notes are on the crystal's structure and ground state.", "Nearly all the compounds of Fr from which the hull is built are copies of like elements' compounds, so a missing competing phase is likelier than usual.", "The gap in r²SCAN+rVV10 is typically 20 to 30% too narrow, by our tests.", "With spin–orbit coupling a gap in r²SCAN+rVV10 is usually too narrow, so it needn't be nearer the real one than the gap without.", "r²SCAN+rVV10 can choose the wrong magnetic order, or give one to a crystal that really has none."], "caution": "The crystal's structure or ground state is in some doubt; see the notes after the results.", "values": {"mean_charges_e": {"Fr": 0.79, "Gd": 1.76, "Zn": 0.53, "Te": -1.03}, "charges_of_unlike_sites_e": {"Te1": -0.99, "Te2": -1.05}, "mean_basin_volumes_Å3": {"Fr": 43.7, "Gd": 18.5, "Zn": 16.6, "Te": 47.3}}, "structure": {"cell": {"a": 4.414, "b": 17.065, "c": 11.725}, "sites": [["Fr", "4c", 0, 0.2572, 0.25], ["Gd", "4a", 0, 0, 0], ["Zn", "4c", 0, 0.5403, 0.25], ["Te", "4c", 0, 0.944, 0.25], ["Te", "8f", 0, 0.3785, 0.5586]], "relaxed_in": "r²SCAN+rVV10", "starting_structure": "a guess, made by putting other elements into another crystal's structure, with its cell estimated from like compounds, by learned potentials and a fit to DFT's volumes"}, "ground_state": {"method": "r²SCAN+rVV10", "program": "our DFT code", "energy_above_hull_meV_per_atom": 0, "magnetic_order": "antiferromagnetic"}, "notes_on_the_results": {"notes": ["The remaining notes are on the crystal's structure and ground state.", "The ground state's band edges weren't searched for again with spin–orbit coupling, so its gap with that may be too wide."]}, "run_times": {"this_property": ["Our DFT code, r²SCAN+rVV10 single point with Bader charges (24 atoms, 72 k-points, spin-polarised): 4.1 min on 16 vCPUs (Intel Xeon)."]}}